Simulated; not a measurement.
{"formula": "Sb4S3", "space_group": "R-3m", "property": "orbital make-up of the electronic states", "method": {"name": "r²SCAN+rVV10, with Löwdin's projections of the states", "program": "our DFT code", "known_error": "In our tests on 61 crystals, our DFT code and VASP agreed within 0.05 eV on a centre and 1 point on a share nine times in ten, but another choice of orbitals often changes a share by 10 to 60% of itself, and typically moves a centre by 0.1 eV, or by 0.3 for an early metal's d and 0.7 for a metal's p."}, "notes": ["Our DFT code projects the states on free atoms' orbitals, made orthogonal by Löwdin's method, and our own script averages over energy, so counts and shares are approximate.", "A shell's centre is the mean energy of the middle 80% of its filled states, over all its element's atoms, and its marks are the means around their 10% and 90% points. Its count includes its share of the bonds, so a formally empty shell has one too.", "Energies are from the Fermi level, and states are counted down to −17 eV. A shell may have gaps between its marks, so its centre is a mean and needn't be a level. Weight in a distant band can pull a mark far out, and the centre too.", "Densities of states are of both spins, and are converged to about 5%, except beside narrow peaks and in dips. Those at the Fermi level are averaged over about 0.1 eV, so beside a steep edge they take in its tail.", "The rest of the states lies in shells that aren't named, such as most elements' outer s, or in no orbital, as between the atoms.", "These states are calculated without spin–orbit coupling, which would split Sb 5p."], "caution": "The crystal's structure or ground state is in some doubt; see the notes after the results.", "structure": {"cell": {"a": 4.022, "c": 79.321}, "sites": [["Sb", "6c", 0, 0, 0.0342], ["Sb", "6c", 0, 0, 0.1834], ["Sb", "6c", 0, 0, 0.2554], ["Sb", "6c", 0, 0, 0.4627], ["S", "6c", 0, 0, 0.0954], ["S", "6c", 0, 0, 0.3161], ["S", "6c", 0, 0, 0.3898]], "relaxed_in": "r²SCAN+rVV10", "starting_structure": "a guess, made by putting other elements into another crystal's structure, and relaxing or resizing it with learned potentials"}, "values": {"filled_shells": {"Sb 5s": {"electrons_per_atom": 1.9, "centre_eV": -9.11, "lower_mark_eV": -12.8, "upper_mark_eV": -2.5}, "Sb 5p": {"electrons_per_atom": 2.7, "centre_eV": null, "lower_mark_eV": null, "upper_mark_eV": -1.4}, "S 3p": {"electrons_per_atom": 4.6, "centre_eV": -3.79, "lower_mark_eV": -7.1, "upper_mark_eV": -1.5}}, "states_at_the_fermi_level_per_eV_per_atom": 0.086, "mean_states_per_eV_per_atom_in_ranges_from_the_fermi_level": {"−1.5 to 0 eV": 0.31, "−0.3 to 0 eV": 0.083, "0 to 0.3 eV": 0.048, "0 to 1.5 eV": 0.42}, "shares_at_the_fermi_level_percent": {"Sb 5p": 72, "S 3p": 9, "Sb 5s": 8, "the rest": 11}, "states_at_the_fermi_level_per_eV_per_atom_of_its_element": {"Sb 5s": 0.012, "Sb 5p": 0.11, "S 3p": 0.017}}, "ground_state": {"method": "r²SCAN+rVV10", "program": "our DFT code", "energy_above_hull_meV_per_atom": 77, "magnetic_order": "none"}, "notes_on_the_results": {"notes": ["Part of Sb 5p lies far down, among the s bands, which pull its lower mark down to −10.3 eV, and can pull its centre too, which comes out at −4.14 eV, so neither is given as a value.", "Within 1.5 eV of the Fermi level the density of states, per eV and atom and averaged over about 0.1 eV, is highest (0.82) at −1.15 eV. Within 1.5 eV of the Fermi level it is lowest (0.040) at +0.15 eV.", "The remaining notes are on the crystal's structure and ground state.", "Learned potentials relaxed some other structures of this formula and put them higher, and DFT didn't calculate them, so one may still be lower."]}, "run_times": {"this_property": ["Our DFT code, r²SCAN+rVV10 single point with density of states (14 atoms, 10×10×10 k-mesh, 19×19×19 k-mesh for the density of states): 1.9 min on 16 vCPUs (AMD EPYC)."]}}